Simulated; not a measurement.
{"series": "Ni clusters on Ir(111)", "what_changes": "the number of atoms", "about": "These values are gathered from the members' own records, and the series may have further members that aren't given here. A pair of members is compared in the methods that have both. The methods disagree on it if two put it in opposite orders, each by more than any stated margin, and it's otherwise too close to tell if one is within that margin. Signs are counted likewise. A percentage is null where the mean size is within the margin. Agreement between methods doesn't show that they're right.", "quantities": [{"quantity": "binding of the last atom, against a lone adatom, in eV", "methods_and_checks": ["Slab DFT in our DFT code, on the lowest flat and heaped clusters that a search with learned potentials and DFT found. Each semilocal method relaxed those, and any hybrid's or VASP's values are single points. A positive binding is a gain. One that breaks or much stretches a bond of the slab counts as reacted, and is used only where no other was found, or where most clusters react. A cluster is heaped if an atom sits on top of others, or stands over 1.2 Å above one and clearly further from the slab, so an upright one counts. Any other is called flat, and can be tilted, puckered or even three-dimensional. Either may be a saddle. This method missed our own marks against measurements. In r²SCAN+rVV10, dimers' binding on metals had a median error of 47% (0.09 eV; always guessing the measured median gives 34%), too strong in 6 of 14, with the right sign in 10 of 11 changes over 0.1 eV. Lone atoms' binding, nearly all on metals, had a median error of 26% (0.53 eV; always guessing the measured median gives 15%), too strong in 21 of 26, with the right sign in 48 of 62 changes over 0.1 eV. Whether the flat cluster of six is the lower gave the observed wetting in 50 of 59 pairs, and wrongly said 'wets' in 9 and 'does not wet' in 0, while guessing that metals alone are wetted gets 50. No nitride, silica or passivated face was among these. The search can miss a form's lowest cluster, and the slab, its mesh or a sheet's cell can be too small. A search of twice the effort from another seed, on 25 random pairs whose surface mostly stays intact, ended over 0.1 eV lower for 8 of 129 structures and as much higher for 1 (by at most 1.2 eV, or 11% of that one's binding against free atoms). It found 6 forms that the first hadn't, and missed 3. With a denser mesh (and a metal one layer thicker) or a wider sheet, the binding per atom of 12 clusters of four against free atoms moved by at most 0.09 eV (2%). Heaped less flat moved by at most 0.11 eV (10% of its mean size), but for one case whose new search missed the lowest heap, by 2.0 eV."], "members": [{"member": "2 atoms", "r²SCAN+rVV10": 0.14, "RPBE": 0.13}, {"member": "3 atoms", "r²SCAN+rVV10": 0.58, "RPBE": 0.41}, {"member": "4 atoms", "r²SCAN+rVV10": 0.22, "RPBE": 0.21}, {"member": "5 atoms", "r²SCAN+rVV10": 0.64, "RPBE": 0.59}, {"member": "6 atoms", "note": "Its own record lists doubts.", "r²SCAN+rVV10": 0.64, "RPBE": 0.38}], "agreement": {"margin": 0.05, "RPBE against r²SCAN+rVV10": {"on_each_member's_sign": {"agree": 5, "disagree": 0}, "on_each_pair's_order": {"agree": 8, "disagree": 0, "too_close_to_tell": 2}, "mean_difference": -0.1, "mean_absolute_difference_as_percent_of_the_mean_size": 22.5, "mean_absolute_difference_in_changes_between_members_as_percent_of_their_mean_size": 46.5}}}, {"quantity": "energy per atom over the bulk metal, in eV", "methods_and_checks": ["Slab DFT in our DFT code, on the lowest flat and heaped clusters that a search with learned potentials and DFT found. Each semilocal method relaxed those, and any hybrid's or VASP's values are single points. A positive binding is a gain. One that breaks or much stretches a bond of the slab counts as reacted, and is used only where no other was found, or where most clusters react. A cluster is heaped if an atom sits on top of others, or stands over 1.2 Å above one and clearly further from the slab, so an upright one counts. Any other is called flat, and can be tilted, puckered or even three-dimensional. Either may be a saddle. This method missed our own marks against measurements. In r²SCAN+rVV10, dimers' binding on metals had a median error of 47% (0.09 eV; always guessing the measured median gives 34%), too strong in 6 of 14, with the right sign in 10 of 11 changes over 0.1 eV. Lone atoms' binding, nearly all on metals, had a median error of 26% (0.53 eV; always guessing the measured median gives 15%), too strong in 21 of 26, with the right sign in 48 of 62 changes over 0.1 eV. Whether the flat cluster of six is the lower gave the observed wetting in 50 of 59 pairs, and wrongly said 'wets' in 9 and 'does not wet' in 0, while guessing that metals alone are wetted gets 50. No nitride, silica or passivated face was among these. The search can miss a form's lowest cluster, and the slab, its mesh or a sheet's cell can be too small. A search of twice the effort from another seed, on 25 random pairs whose surface mostly stays intact, ended over 0.1 eV lower for 8 of 129 structures and as much higher for 1 (by at most 1.2 eV, or 11% of that one's binding against free atoms). It found 6 forms that the first hadn't, and missed 3. With a denser mesh (and a metal one layer thicker) or a wider sheet, the binding per atom of 12 clusters of four against free atoms moved by at most 0.09 eV (2%). Heaped less flat moved by at most 0.11 eV (10% of its mean size), but for one case whose new search missed the lowest heap, by 2.0 eV."], "members": [{"member": "2 atoms", "r²SCAN+rVV10": 0.71, "RPBE": 0.56}, {"member": "3 atoms", "r²SCAN+rVV10": 0.54, "RPBE": 0.44}, {"member": "4 atoms", "r²SCAN+rVV10": 0.55, "RPBE": 0.43}, {"member": "5 atoms", "r²SCAN+rVV10": 0.47, "RPBE": 0.35}, {"member": "6 atoms", "note": "Its own record lists doubts.", "r²SCAN+rVV10": 0.41, "RPBE": 0.33}], "agreement": {"margin": 0.04, "RPBE against r²SCAN+rVV10": {"on_each_member's_sign": {"agree": 5, "disagree": 0}, "on_each_pair's_order": {"agree": 8, "disagree": 0, "too_close_to_tell": 2}, "mean_difference": -0.114, "mean_absolute_difference_as_percent_of_the_mean_size": 21.3, "mean_absolute_difference_in_changes_between_members_as_percent_of_their_mean_size": 23.5}}}, {"quantity": "heaped less flat, for the whole cluster (positive if flat is lower), in eV", "methods_and_checks": ["Slab DFT in our DFT code, on the lowest flat and heaped clusters that a search with learned potentials and DFT found. Each semilocal method relaxed those, and any hybrid's or VASP's values are single points. A positive binding is a gain. One that breaks or much stretches a bond of the slab counts as reacted, and is used only where no other was found, or where most clusters react. A cluster is heaped if an atom sits on top of others, or stands over 1.2 Å above one and clearly further from the slab, so an upright one counts. Any other is called flat, and can be tilted, puckered or even three-dimensional. Either may be a saddle. This method missed our own marks against measurements. In r²SCAN+rVV10, dimers' binding on metals had a median error of 47% (0.09 eV; always guessing the measured median gives 34%), too strong in 6 of 14, with the right sign in 10 of 11 changes over 0.1 eV. Lone atoms' binding, nearly all on metals, had a median error of 26% (0.53 eV; always guessing the measured median gives 15%), too strong in 21 of 26, with the right sign in 48 of 62 changes over 0.1 eV. Whether the flat cluster of six is the lower gave the observed wetting in 50 of 59 pairs, and wrongly said 'wets' in 9 and 'does not wet' in 0, while guessing that metals alone are wetted gets 50. No nitride, silica or passivated face was among these. The search can miss a form's lowest cluster, and the slab, its mesh or a sheet's cell can be too small. A search of twice the effort from another seed, on 25 random pairs whose surface mostly stays intact, ended over 0.1 eV lower for 8 of 129 structures and as much higher for 1 (by at most 1.2 eV, or 11% of that one's binding against free atoms). It found 6 forms that the first hadn't, and missed 3. With a denser mesh (and a metal one layer thicker) or a wider sheet, the binding per atom of 12 clusters of four against free atoms moved by at most 0.09 eV (2%). Heaped less flat moved by at most 0.11 eV (10% of its mean size), but for one case whose new search missed the lowest heap, by 2.0 eV."], "members": [{"member": "4 atoms", "r²SCAN+rVV10": 0.74, "RPBE": 0.67}, {"member": "5 atoms", "r²SCAN+rVV10": 0.84, "RPBE": 0.89}, {"member": "6 atoms", "note": "Its own record lists doubts.", "r²SCAN+rVV10": 1.03, "RPBE": 0.8}], "agreement": {"margin": 0.05, "RPBE against r²SCAN+rVV10": {"on_each_member's_sign": {"agree": 3, "disagree": 0}, "on_each_pair's_order": {"agree": 2, "disagree": 1}, "mean_difference": -0.0833, "mean_absolute_difference_as_percent_of_the_mean_size": 13.4, "mean_absolute_difference_in_changes_between_members_as_percent_of_their_mean_size": 96.6}}}]}